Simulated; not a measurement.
{"series": "Guests on sites of Nb at the coherent twin boundary on (1 1 2) in bcc Nb", "what_changes": "the guest", "about": "These values are gathered from the members' own records, and the series may have further members that aren't given here. A pair of members is compared in the methods that have both. The methods disagree on it if two put it in opposite orders, each by more than any stated margin, and it's otherwise too close to tell if one is within that margin. Signs are counted likewise. A percentage is null where the mean size is within the margin. Agreement between methods doesn't show that they're right.", "quantities": [{"quantity": "the segregation energy on the site nearest the fault's middle, in eV", "methods_and_checks": ["Each energy is against a site far from the fault, and is negative where the fault binds the guest. r²SCAN relaxed a member in our DFT code, with plane waves and PAW, and any other functional is a single point on that structure, scaled to its own volume but for HSE06 and TASK. These segregation energies haven't been checked against measurements."], "members": [{"member": "a vacancy of Nb", "r2SCAN": -0.117, "PBEsol": -0.144, "RPBE": -0.121}, {"member": "Li on a site of Nb", "note": "r²SCAN in VASP gave no result, as its run crashed, or ran out of time or memory. The two farthest sites differ by 0.047 eV, or 34% of the largest energy near the fault, so the reference is that uncertain.", "r2SCAN": -0.138, "PBEsol": -0.136, "RPBE": -0.128}, {"member": "Be on a site of Nb", "note": "The two farthest sites differ by 0.042 eV, or 31% of the largest energy near the fault, so the reference is that uncertain.", "r2SCAN": -0.137, "PBEsol": -0.12, "RPBE": -0.122}, {"member": "Mg on a site of Nb", "note": "The two farthest sites differ by 0.050 eV, or 47% of the largest energy near the fault, so the reference is that uncertain.", "r2SCAN": -0.106, "PBEsol": -0.12, "RPBE": -0.11}, {"member": "Al on a site of Nb", "note": "The two farthest sites differ by 0.045 eV, or 45% of the largest energy near the fault, so the reference is that uncertain.", "r2SCAN": -0.099, "PBEsol": -0.093, "RPBE": -0.097}, {"member": "Si on a site of Nb", "note": "The two farthest sites differ by 0.040 eV, or 26% of the largest energy near the fault, so the reference is that uncertain.", "r2SCAN": -0.152, "PBEsol": -0.129, "RPBE": -0.145}, {"member": "P on a site of Nb", "note": "The two farthest sites differ by 0.037 eV, or 14% of the largest energy near the fault, so the reference is that uncertain.", "r2SCAN": -0.227, "PBEsol": -0.198, "RPBE": -0.215}, {"member": "S on a site of Nb", "note": "The guest lies 0.55 Å off its site at the reference, and not every direction was tried at each site. ", "r2SCAN": -0.216, "PBEsol": -0.221, "RPBE": -0.21}, {"member": "Ca on a site of Nb", "note": "The two farthest sites differ by 0.056 eV, or 27% of the largest energy near the fault, so the reference is that uncertain.", "r2SCAN": -0.208, "PBEsol": -0.243, "RPBE": -0.22}, {"member": "Sc on a site of Nb", "note": "The two farthest sites differ by 0.042 eV, or 27% of the largest energy near the fault, so the reference is that uncertain.", "r2SCAN": -0.153, "PBEsol": -0.174, "RPBE": -0.159}, {"member": "Ti on a site of Nb", "r2SCAN": -0.116, "PBEsol": -0.117, "RPBE": -0.109}, {"member": "V on a site of Nb", "note": "The two farthest sites differ by 0.019 eV, or 100% of the largest energy near the fault, so the reference is that uncertain. In PBEsol the largest moments at the main sites are 0, 0 and 0 μB, unlike r²SCAN's, so its energies are of another magnetic state. In RPBE the largest moments at the main sites are 0, 0 and 0 μB, unlike r²SCAN's, so its energies are of another magnetic state.", "r2SCAN": -0.011, "PBEsol": -0.04, "RPBE": -0.036}, {"member": "Cr on a site of Nb", "note": "The two farthest sites differ by 0.023 eV, or 28% of the largest energy near the fault, so the reference is that uncertain. In PBEsol the largest moments at the main sites are 0, 0.82 and 0 μB, unlike r²SCAN's, so its energies are of another magnetic state. In RPBE the largest moments at the main sites are 1.81, 2.03 and 1.53 μB, unlike r²SCAN's, so its energies are of another magnetic state.", "r2SCAN": -0.019, "PBEsol": 0.026, "RPBE": -0.001}, {"member": "Mn on a site of Nb", "note": "The two farthest sites differ by 0.026 eV, or 32% of the largest energy near the fault, so the reference is that uncertain. In PBEsol the largest moments at the main sites are 1.6, 2.04 and 1.5 μB, unlike r²SCAN's, so its energies are of another magnetic state. In RPBE the largest moments at the main sites are 2.52, 2.71 and 2.47 μB, unlike r²SCAN's, so its energies are of another magnetic state.", "r2SCAN": -0.082, "PBEsol": -0.006, "RPBE": -0.046}, {"member": "Fe on a site of Nb", "note": "In PBEsol the largest moments at the main sites are 0, 0.94 and 0.27 μB, unlike r²SCAN's, so its energies are of another magnetic state. In RPBE the largest moments at the main sites are 1.2, 1.77 and 1.46 μB, unlike r²SCAN's, so its energies are of another magnetic state.", "r2SCAN": -0.019, "PBEsol": 0.115, "RPBE": 0.057}, {"member": "Co on a site of Nb", "note": "In PBEsol the largest moments at the main sites are 0, 0 and 0 μB, unlike r²SCAN's, so its energies are of another magnetic state. In RPBE the largest moments at the main sites are 0.28, 0 and 0.86 μB, unlike r²SCAN's, so its energies are of another magnetic state.", "r2SCAN": 0.071, "PBEsol": 0.037, "RPBE": 0.027}, {"member": "Cu on a site of Nb", "note": "The two farthest sites differ by 0.033 eV, or 32% of the largest energy near the fault, so the reference is that uncertain.", "r2SCAN": -0.098, "PBEsol": -0.089, "RPBE": -0.089}, {"member": "Zn on a site of Nb", "note": "The two farthest sites differ by 0.042 eV, or 40% of the largest energy near the fault, so the reference is that uncertain.", "r2SCAN": -0.106, "PBEsol": -0.104, "RPBE": -0.101}, {"member": "Ga on a site of Nb", "note": "The two farthest sites differ by 0.043 eV, or 42% of the largest energy near the fault, so the reference is that uncertain.", "r2SCAN": -0.103, "PBEsol": -0.099, "RPBE": -0.1}, {"member": "Ge on a site of Nb", "note": "The two farthest sites differ by 0.042 eV, or 34% of the largest energy near the fault, so the reference is that uncertain.", "r2SCAN": -0.125, "PBEsol": -0.113, "RPBE": -0.119}, {"member": "As on a site of Nb", "note": "The two farthest sites differ by 0.040 eV, or 25% of the largest energy near the fault, so the reference is that uncertain.", "r2SCAN": -0.159, "PBEsol": -0.142, "RPBE": -0.151}, {"member": "Se on a site of Nb", "note": "The two farthest sites differ by 0.039 eV, or 16% of the largest energy near the fault, so the reference is that uncertain.", "r2SCAN": -0.183, "PBEsol": -0.164, "RPBE": -0.169}, {"member": "Y on a site of Nb", "note": "The two farthest sites differ by 0.034 eV, or 18% of the largest energy near the fault, so the reference is that uncertain.", "r2SCAN": -0.189, "PBEsol": -0.218, "RPBE": -0.204}, {"member": "Mo on a site of Nb", "r2SCAN": 0.168, "PBEsol": 0.151, "RPBE": 0.15}, {"member": "Ru on a site of Nb", "r2SCAN": 0.208, "PBEsol": 0.195, "RPBE": 0.179}, {"member": "Rh on a site of Nb", "r2SCAN": 0.104, "PBEsol": 0.102, "RPBE": 0.086}, {"member": "Pd on a site of Nb", "r2SCAN": 0.001, "PBEsol": 0.001, "RPBE": -0.008}, {"member": "Ag on a site of Nb", "note": "The two farthest sites differ by 0.033 eV, or 26% of the largest energy near the fault, so the reference is that uncertain.", "r2SCAN": -0.052, "PBEsol": -0.06, "RPBE": -0.061}, {"member": "Cd on a site of Nb", "note": "The two farthest sites differ by 0.040 eV, or 29% of the largest energy near the fault, so the reference is that uncertain.", "r2SCAN": -0.045, "PBEsol": -0.067, "RPBE": -0.061}, {"member": "In on a site of Nb", "note": "The two farthest sites differ by 0.043 eV, or 27% of the largest energy near the fault, so the reference is that uncertain.", "r2SCAN": -0.029, "PBEsol": -0.055, "RPBE": -0.05}, {"member": "Sn on a site of Nb", "note": "The two farthest sites differ by 0.043 eV, or 30% of the largest energy near the fault, so the reference is that uncertain.", "r2SCAN": -0.034, "PBEsol": -0.055, "RPBE": -0.054}, {"member": "Sb on a site of Nb", "note": "The two farthest sites differ by 0.043 eV, or 33% of the largest energy near the fault, so the reference is that uncertain.", "r2SCAN": -0.06, "PBEsol": -0.07, "RPBE": -0.076}, {"member": "Te on a site of Nb", "note": "The two farthest sites differ by 0.041 eV, or 28% of the largest energy near the fault, so the reference is that uncertain.", "r2SCAN": -0.092, "PBEsol": -0.094, "RPBE": -0.104}, {"member": "La on a site of Nb", "r2SCAN": -0.09, "PBEsol": -0.084, "RPBE": -0.116}, {"member": "Hf on a site of Nb", "r2SCAN": -0.121, "PBEsol": -0.136, "RPBE": -0.126}, {"member": "Ta on a site of Nb", "r2SCAN": -0.027, "PBEsol": -0.025, "RPBE": -0.026}, {"member": "W on a site of Nb", "r2SCAN": 0.138, "PBEsol": 0.13, "RPBE": 0.125}, {"member": "Re on a site of Nb", "r2SCAN": 0.255, "PBEsol": 0.237, "RPBE": 0.228}, {"member": "Os on a site of Nb", "r2SCAN": 0.253, "PBEsol": 0.242, "RPBE": 0.224}, {"member": "Ir on a site of Nb", "r2SCAN": 0.168, "PBEsol": 0.165, "RPBE": 0.143}, {"member": "Pt on a site of Nb", "r2SCAN": 0.061, "PBEsol": 0.061, "RPBE": 0.043}, {"member": "Au on a site of Nb", "r2SCAN": -0.007, "PBEsol": -0.016, "RPBE": -0.023}, {"member": "Pb on a site of Nb", "note": "The two farthest sites differ by 0.042 eV, or 24% of the largest energy near the fault, so the reference is that uncertain.", "r2SCAN": -0.001, "PBEsol": -0.04, "RPBE": -0.034}, {"member": "Bi on a site of Nb", "note": "The two farthest sites differ by 0.043 eV, or 25% of the largest energy near the fault, so the reference is that uncertain.", "r2SCAN": -0.016, "PBEsol": -0.049, "RPBE": -0.047}], "agreement": {"margin": 0.01, "all methods": {"on_each_member's_sign": {"agree": 38, "disagree": 2, "too_close_to_tell": 4}, "on_each_pair's_order": {"agree": 824, "disagree": 29, "too_close_to_tell": 93}}, "PBEsol against r2SCAN": {"on_each_member's_sign": {"agree": 38, "disagree": 2, "too_close_to_tell": 4}, "on_each_pair's_order": {"agree": 837, "disagree": 27, "too_close_to_tell": 82}, "mean_difference": -0.00111, "mean_absolute_difference_as_percent_of_the_mean_size": 17.9, "mean_absolute_difference_in_changes_between_members_as_percent_of_their_mean_size": 21.5}, "RPBE against r2SCAN": {"on_each_member's_sign": {"agree": 39, "disagree": 1, "too_close_to_tell": 4}, "on_each_pair's_order": {"agree": 844, "disagree": 13, "too_close_to_tell": 89}, "mean_difference": -0.00605, "mean_absolute_difference_as_percent_of_the_mean_size": 15.4, "mean_absolute_difference_in_changes_between_members_as_percent_of_their_mean_size": 16.3}}}, {"quantity": "the segregation energy on the next site, 2.1 Å from the fault's middle, in eV", "methods_and_checks": ["Each energy is against a site far from the fault, and is negative where the fault binds the guest. r²SCAN relaxed a member in our DFT code, with plane waves and PAW, and any other functional is a single point on that structure, scaled to its own volume but for HSE06 and TASK. These segregation energies haven't been checked against measurements."], "members": [{"member": "a vacancy of Nb", "r2SCAN": -0.326, "PBEsol": -0.329, "RPBE": -0.322}, {"member": "Li on a site of Nb", "note": "r²SCAN in VASP gave no result, as its run crashed, or ran out of time or memory. The two farthest sites differ by 0.047 eV, or 34% of the largest energy near the fault, so the reference is that uncertain.", "r2SCAN": -0.136, "PBEsol": -0.115, "RPBE": -0.127}, {"member": "Be on a site of Nb", "note": "The two farthest sites differ by 0.042 eV, or 31% of the largest energy near the fault, so the reference is that uncertain.", "r2SCAN": -0.116, "PBEsol": -0.076, "RPBE": -0.112}, {"member": "Mg on a site of Nb", "note": "The two farthest sites differ by 0.050 eV, or 47% of the largest energy near the fault, so the reference is that uncertain.", "r2SCAN": 0.019, "PBEsol": 0.017, "RPBE": 0.008}, {"member": "Al on a site of Nb", "note": "The two farthest sites differ by 0.045 eV, or 45% of the largest energy near the fault, so the reference is that uncertain.", "r2SCAN": 0.051, "PBEsol": 0.067, "RPBE": 0.033}, {"member": "Si on a site of Nb", "note": "The two farthest sites differ by 0.040 eV, or 26% of the largest energy near the fault, so the reference is that uncertain.", "r2SCAN": -0.076, "PBEsol": -0.03, "RPBE": -0.083}, {"member": "P on a site of Nb", "note": "The two farthest sites differ by 0.037 eV, or 14% of the largest energy near the fault, so the reference is that uncertain.", "r2SCAN": -0.271, "PBEsol": -0.218, "RPBE": -0.27}, {"member": "S on a site of Nb", "note": "The guest lies 0.55 Å off its site at the reference, and not every direction was tried at each site. ", "r2SCAN": -0.349, "PBEsol": -0.329, "RPBE": -0.325}, {"member": "Ca on a site of Nb", "note": "The two farthest sites differ by 0.056 eV, or 27% of the largest energy near the fault, so the reference is that uncertain.", "r2SCAN": -0.162, "PBEsol": -0.163, "RPBE": -0.132}, {"member": "Sc on a site of Nb", "note": "The two farthest sites differ by 0.042 eV, or 27% of the largest energy near the fault, so the reference is that uncertain.", "r2SCAN": -0.064, "PBEsol": -0.065, "RPBE": -0.056}, {"member": "Ti on a site of Nb", "r2SCAN": -0.009, "PBEsol": -0.015, "RPBE": -0.016}, {"member": "V on a site of Nb", "note": "The two farthest sites differ by 0.019 eV, or 100% of the largest energy near the fault, so the reference is that uncertain. In PBEsol the largest moments at the main sites are 0, 0 and 0 μB, unlike r²SCAN's, so its energies are of another magnetic state. In RPBE the largest moments at the main sites are 0, 0 and 0 μB, unlike r²SCAN's, so its energies are of another magnetic state.", "r2SCAN": 0.018, "PBEsol": -0.007, "RPBE": -0.015}, {"member": "Cr on a site of Nb", "note": "The two farthest sites differ by 0.023 eV, or 28% of the largest energy near the fault, so the reference is that uncertain. In PBEsol the largest moments at the main sites are 0, 0.82 and 0 μB, unlike r²SCAN's, so its energies are of another magnetic state. In RPBE the largest moments at the main sites are 1.81, 2.03 and 1.53 μB, unlike r²SCAN's, so its energies are of another magnetic state.", "r2SCAN": 0.081, "PBEsol": 0.021, "RPBE": 0.032}, {"member": "Mn on a site of Nb", "note": "The two farthest sites differ by 0.026 eV, or 32% of the largest energy near the fault, so the reference is that uncertain. In PBEsol the largest moments at the main sites are 1.6, 2.04 and 1.5 μB, unlike r²SCAN's, so its energies are of another magnetic state. In RPBE the largest moments at the main sites are 2.52, 2.71 and 2.47 μB, unlike r²SCAN's, so its energies are of another magnetic state.", "r2SCAN": 0.08, "PBEsol": 0.063, "RPBE": 0.045}, {"member": "Fe on a site of Nb", "note": "In PBEsol the largest moments at the main sites are 0, 0.94 and 0.27 μB, unlike r²SCAN's, so its energies are of another magnetic state. In RPBE the largest moments at the main sites are 1.2, 1.77 and 1.46 μB, unlike r²SCAN's, so its energies are of another magnetic state.", "r2SCAN": 0.02, "PBEsol": 0.102, "RPBE": 0.044}, {"member": "Co on a site of Nb", "note": "In PBEsol the largest moments at the main sites are 0, 0 and 0 μB, unlike r²SCAN's, so its energies are of another magnetic state. In RPBE the largest moments at the main sites are 0.28, 0 and 0.86 μB, unlike r²SCAN's, so its energies are of another magnetic state.", "r2SCAN": 0.018, "PBEsol": 0.112, "RPBE": 0.067}, {"member": "Cu on a site of Nb", "note": "The two farthest sites differ by 0.033 eV, or 32% of the largest energy near the fault, so the reference is that uncertain.", "r2SCAN": -0.003, "PBEsol": 0.011, "RPBE": -0.012}, {"member": "Zn on a site of Nb", "note": "The two farthest sites differ by 0.042 eV, or 40% of the largest energy near the fault, so the reference is that uncertain.", "r2SCAN": -0.009, "PBEsol": 0.004, "RPBE": -0.017}, {"member": "Ga on a site of Nb", "note": "The two farthest sites differ by 0.043 eV, or 42% of the largest energy near the fault, so the reference is that uncertain.", "r2SCAN": 0.002, "PBEsol": 0.02, "RPBE": -0.007}, {"member": "Ge on a site of Nb", "note": "The two farthest sites differ by 0.042 eV, or 34% of the largest energy near the fault, so the reference is that uncertain.", "r2SCAN": -0.05, "PBEsol": -0.021, "RPBE": -0.055}, {"member": "As on a site of Nb", "note": "The two farthest sites differ by 0.040 eV, or 25% of the largest energy near the fault, so the reference is that uncertain.", "r2SCAN": -0.145, "PBEsol": -0.11, "RPBE": -0.147}, {"member": "Se on a site of Nb", "note": "The two farthest sites differ by 0.039 eV, or 16% of the largest energy near the fault, so the reference is that uncertain.", "r2SCAN": -0.246, "PBEsol": -0.201, "RPBE": -0.234}, {"member": "Y on a site of Nb", "note": "The two farthest sites differ by 0.034 eV, or 18% of the largest energy near the fault, so the reference is that uncertain.", "r2SCAN": -0.117, "PBEsol": -0.114, "RPBE": -0.095}, {"member": "Mo on a site of Nb", "r2SCAN": 0.038, "PBEsol": 0.046, "RPBE": 0.033}, {"member": "Ru on a site of Nb", "r2SCAN": 0.146, "PBEsol": 0.157, "RPBE": 0.124}, {"member": "Rh on a site of Nb", "r2SCAN": 0.175, "PBEsol": 0.183, "RPBE": 0.145}, {"member": "Pd on a site of Nb", "r2SCAN": 0.159, "PBEsol": 0.164, "RPBE": 0.127}, {"member": "Ag on a site of Nb", "note": "The two farthest sites differ by 0.033 eV, or 26% of the largest energy near the fault, so the reference is that uncertain.", "r2SCAN": 0.126, "PBEsol": 0.125, "RPBE": 0.095}, {"member": "Cd on a site of Nb", "note": "The two farthest sites differ by 0.040 eV, or 29% of the largest energy near the fault, so the reference is that uncertain.", "r2SCAN": 0.137, "PBEsol": 0.124, "RPBE": 0.103}, {"member": "In on a site of Nb", "note": "The two farthest sites differ by 0.043 eV, or 27% of the largest energy near the fault, so the reference is that uncertain.", "r2SCAN": 0.161, "PBEsol": 0.141, "RPBE": 0.122}, {"member": "Sn on a site of Nb", "note": "The two farthest sites differ by 0.043 eV, or 30% of the largest energy near the fault, so the reference is that uncertain.", "r2SCAN": 0.145, "PBEsol": 0.13, "RPBE": 0.106}, {"member": "Sb on a site of Nb", "note": "The two farthest sites differ by 0.043 eV, or 33% of the largest energy near the fault, so the reference is that uncertain.", "r2SCAN": 0.088, "PBEsol": 0.084, "RPBE": 0.053}, {"member": "Te on a site of Nb", "note": "The two farthest sites differ by 0.041 eV, or 28% of the largest energy near the fault, so the reference is that uncertain.", "r2SCAN": 0.008, "PBEsol": 0.015, "RPBE": -0.022}, {"member": "La on a site of Nb", "r2SCAN": -0.071, "PBEsol": -0.062, "RPBE": -0.071}, {"member": "Hf on a site of Nb", "r2SCAN": 0.008, "PBEsol": -0.003, "RPBE": 0.007}, {"member": "Ta on a site of Nb", "r2SCAN": 0.045, "PBEsol": 0.038, "RPBE": 0.039}, {"member": "W on a site of Nb", "r2SCAN": 0.071, "PBEsol": 0.077, "RPBE": 0.063}, {"member": "Re on a site of Nb", "r2SCAN": 0.122, "PBEsol": 0.132, "RPBE": 0.107}, {"member": "Os on a site of Nb", "r2SCAN": 0.181, "PBEsol": 0.192, "RPBE": 0.156}, {"member": "Ir on a site of Nb", "r2SCAN": 0.227, "PBEsol": 0.236, "RPBE": 0.192}, {"member": "Pt on a site of Nb", "r2SCAN": 0.234, "PBEsol": 0.238, "RPBE": 0.191}, {"member": "Au on a site of Nb", "r2SCAN": 0.204, "PBEsol": 0.201, "RPBE": 0.159}, {"member": "Pb on a site of Nb", "note": "The two farthest sites differ by 0.042 eV, or 24% of the largest energy near the fault, so the reference is that uncertain.", "r2SCAN": 0.174, "PBEsol": 0.146, "RPBE": 0.126}, {"member": "Bi on a site of Nb", "note": "The two farthest sites differ by 0.043 eV, or 25% of the largest energy near the fault, so the reference is that uncertain.", "r2SCAN": 0.133, "PBEsol": 0.111, "RPBE": 0.089}], "agreement": {"margin": 0.01, "all methods": {"on_each_member's_sign": {"agree": 36, "disagree": 3, "too_close_to_tell": 5}, "on_each_pair's_order": {"agree": 843, "disagree": 31, "too_close_to_tell": 72}}, "PBEsol against r2SCAN": {"on_each_member's_sign": {"agree": 37, "disagree": 0, "too_close_to_tell": 7}, "on_each_pair's_order": {"agree": 853, "disagree": 26, "too_close_to_tell": 67}, "mean_difference": 0.00859, "mean_absolute_difference_as_percent_of_the_mean_size": 17.0, "mean_absolute_difference_in_changes_between_members_as_percent_of_their_mean_size": 17.9}, "RPBE against r2SCAN": {"on_each_member's_sign": {"agree": 36, "disagree": 1, "too_close_to_tell": 7}, "on_each_pair's_order": {"agree": 864, "disagree": 11, "too_close_to_tell": 71}, "mean_difference": -0.013, "mean_absolute_difference_as_percent_of_the_mean_size": 18.9, "mean_absolute_difference_in_changes_between_members_as_percent_of_their_mean_size": 16.4}}}]}